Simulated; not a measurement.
{"material": "Fd-3m LuIr₂(111) on F-43m CdTe(110)", "family": "metals on semiconductors and insulators", "design": {"substrate": "CdTe", "film": "LuIr2", "fit": 1}, "method": "One abrupt interface between two stoichiometric slabs in vacuum, at 0 K, with the film strained to the substrate. Indices are on the axes of each space group's standard setting. Each crystal was relaxed beforehand in r²SCAN+rVV10 in VASP. The learned potential PET-MAD ranked its faces and endings, and with D3 chose the arrangement, and but for magnetic metals and some other magnets set the film's thinning and inner displacements and each slab's far face, which DFT holds as they are. r²SCAN+rVV10 in our DFT code (PAW, 480 eV, dipole correction) relaxed up to 6 Å on each side of the interface, and the same atoms of each slab alone, for up to three pairs of endings. The values are those of the pair with the highest work of separation less the cost of its two cuts, which is the potential's less what the bare slabs gain in DFT. Band edges are those of the unstrained bulk crystals in HSE06, plus any spin–orbit shift from r²SCAN in VASP, lined up by the atoms' potentials in each slab's middle, and followed to the interface along any field there.", "check_against_measurements": {"summary": "The barriers were compared with published measurements on 249 pairs, whatever face was measured and with a pair's two barriers related by its measured gap, and were 0.45 eV off for electrons and 0.53 for holes (root mean square), with the largest misses on wide gaps. Their differences between two substrates under one metal beat predicting none, though for electrons only narrowly without the gaps of over 5 eV, but those between two metals on one substrate didn't: they were 0.44 eV off against 0.38, though 70% of those measured at 0.2 eV or more had the right sign. The works were compared with those of 62 pairs, mostly from liquid drops on ceramics or glass and then raised by 28% (the median by which the solid metals' calculated surface energies exceed their liquids' measured surface tensions), and were 0.76 J/m² too high on average, most of all on nitrides, SiC and diamond, and their differences were worse than predicting none (1.04 against 0.54 J/m²). The dipole is unchecked. Where two metals' barriers were calculated to differ by 0.65 eV or more, the measured difference was typically a third of that, so a ranking of metals is the calculation's, and may not hold in real contacts. The 25 electron barriers that were calculated at 0.6 eV or less, with 1.5 eV or more for holes, were 0.5 eV too low on average. About a fifth of the library was added after this comparison: most of its magnets, ordered alloys and semimetals, every crystal of over 24 atoms, and those with Pr, Nd or a noble gas. Eleven electron barriers with those metals, seven of them Cr's, were then 0.77 eV off, or 0.43 without Cr on BN, which was 2.2 eV too low. Three more were stopped unfinished.", "properties": {"electron barrier": {"bar": "missed, with an error in a change of substrate of 0.63 eV, against a bar of 0.40 and 1.31 for predicting no change", "least_change_taken_as_resolved": "0.65 eV"}, "hole barrier": {"bar": "missed, with an error in a change of substrate of 0.80 eV, against a bar of 0.40 and 1.71 for predicting no change", "least_change_taken_as_resolved": "0.8 eV"}}, "failed": {"a barrier's change between two metals on one substrate": "an error of 0.44 eV, against a bar of 0.40 and 0.38 for predicting no change", "work of separation": "an error in a change of 1.04 J/m², against a bar of 0.45 and 0.54 for predicting no change"}}, "known_limit": "Against measurements of liquid metals on crystals with a gap, this method's works of separation did worse than predicting no change. They are those of ideal, clean faces, and can be many times the measured ones, above all on diamond, SiC and nitrides. Where our DFT code holds a lanthanide's 4f shell in the core, it uses pslibrary's PAW files with an added f projector. That projector was set by agreement with VASP, so a repeat in VASP isn't wholly independent. Our DFT code often warns that a k-mesh, which is shifted off Γ, lacks the crystal's symmetry. For 107 bulk crystals with that warning, the HSE06 gaps were within 0.1 eV of VASP's. Its effect on the slabs is untested.", "warnings": ["The 4f electrons of Lu are held in the core, as for a trivalent atom, by pslibrary's PAW files with an added f projector that was set by agreement with VASP.", "Nothing tests how far the two crystals would react in time, or whether this interface could be grown. Other faces, endings or oxygen contents can give very different values."], "caution": "Some of these results are doubtful; see the notes after them.", "substrate": {"formula": "CdTe", "space_group": "F-43m", "lattice_lengths_A": [6.527, 6.527, 6.527], "face": "(110)", "cells_in_the_ending": 1, "outer_planes_before_relaxing": "CdTe, CdTe at 2.3 Å", "on_the_relaxed_bare_face": "each element's outermost atom lies at a depth of 0.0 Å for Te and 0.8 Å for Cd", "hse06_gap_eV": 1.29, "r2scan_rvv10_gap_without_spin_orbit_coupling_eV": 1.17, "spin_orbit_coupling_included": true, "bare_ionisation_energy_eV": 5.45, "bare_electron_affinity_eV": 4.16}, "film": {"formula": "LuIr2", "space_group": "Fd-3m", "lattice_lengths_A": [7.431, 7.431, 7.431], "face": "(111)", "cells_in_the_ending": 1, "outer_planes_before_relaxing": "Lu, Ir at 0.5 Å, Lu at 1.1 Å, Ir₃ at 2.7 Å", "on_the_relaxed_bare_face": "each element's outermost atom lies at a depth of 0.0 Å for Lu and 0.3 Å for Ir", "note": "The lattice lengths are the unstrained crystal's, and the bare levels the strained film's.", "bare_work_function_eV": 4.03}, "fit": "5 cells of LuIr₂(111) on 4 of CdTe(110), with [1-21] along [1-10], in 120.5 Å² and 170 atoms; the film is strained by +1.4% and −0.6% in the plane and −0.1% along its normal", "values": {"electron_barrier_eV": -0.06, "hole_barrier_eV": 1.35, "work_of_separation_J_per_m2": 1.88, "shortest_distance_across_A": 2.54, "interface_dipole_eV": -0.07}, "standard_errors": {"electron_barrier_eV": 0.2, "hole_barrier_eV": 0.2, "interface_dipole_eV": 0.2}, "definitions": {"electron_barrier_eV": "The substrate's conduction edge less the Fermi level.", "hole_barrier_eV": "The Fermi level less the substrate's valence edge.", "work_of_separation_J_per_m2": "The energy to part the interface into two relaxed slabs, with the film still strained.", "shortest_distance_across_A": "The shortest distance between an atom of the substrate and one of the film.", "interface_dipole_eV": "How far joining raises the film's levels against the substrate's, from where a common vacuum level puts them.", "standard_errors": "Rough allowances for tied endings, a field in a slab, charge in r²SCAN's bands or a semimetal's gap on the k-mesh. They aren't statistical, and leave out the method's own error."}, "search": ["the learned potential PET-MAD, with D3's dispersion, relaxed 30 placings of 3 pairs of endings, and has a work of separation of 1.85 J/m² for this one", "CdTe ends, before relaxing and in one cell of its face, in CdTe, CdTe at 2.3 Å", "LuIr₂ ends, before relaxing and in one cell of its face, in Lu, Ir at 0.5 Å, Lu at 1.1 Å, Ir₃ at 2.7 Å"], "other_endings": ["in the same DFT with LuIr₂ ending in Ir₃, Lu at 1.6 Å, Ir at 2.1 Å, Lu at 2.7 Å, which ranks 0.54 J/m² behind: electron barrier 0.27 eV, hole barrier 1.02 eV, dipole +1.09 eV and work of separation 1.35 J/m², with a bare work function of 5.52 eV for LuIr₂ and Ir–Te nearest across (its joined cell's furthest atom, of Cd, moved 1.28 Å; less sure, for a rearranged joined cell and an unsettled relaxation)", "in the same DFT with LuIr₂ ending in Lu, Ir₃ at 1.6 Å, which ranks 0.72 J/m² behind: electron barrier 0.08 eV, hole barrier 1.21 eV, dipole −1.73 eV and work of separation 1.23 J/m², with a bare work function of 2.50 eV for LuIr₂ and Ir–Cd nearest across (its joined cell's furthest atom, of Cd, moved 2.02 Å; less sure, for charge in r²SCAN's own bands and a rearranged joined cell)"], "bonding": "shortest distance across 2.54 Å (Ir–Cd, the film's atom first); contacts within 1.17 times their covalent radii and 0.7 Å of both atoms' shortest: Ir–Cd 4.1 per nm² at 2.54–3.16 Å, Ir–Te 3.3 per nm² at 2.66–2.87 Å, Lu–Te 7.5 per nm² at 2.85–3.35 Å, Lu–Cd 7.5 per nm² at 2.89–3.33 Å", "structure": {"cell_A": [[-9.23, 0.0, 0.0], [-4.615, -13.054, 0.0], [0.0, 0.0, 48.0]], "symbols": "Cd Te Cd Te Cd Te Cd Te Cd Te Cd Te Cd Te Cd Te Cd Te Cd Te Cd Te Cd Te Cd Te Cd Te Cd Te Cd Te Cd Te Cd Te Cd Te Cd Te Cd Te Cd Te Cd Te Cd Te Cd Te Cd Te Cd Te Cd Te Cd Te Cd Te Cd Te Cd Te Cd Te Cd Te Cd Te Cd Te Cd Te Cd Te Cd Te Cd Te Ir Ir Ir Lu Ir Lu Ir Ir Ir Lu Ir Lu Ir Ir Ir Lu Ir Lu Ir Ir Ir Lu Ir Lu Ir Ir Ir Lu Ir Lu Ir Ir Ir Lu Ir Lu Ir Ir Ir Lu Ir Lu Ir Ir Ir Lu Ir Lu Ir Ir Ir Lu Ir Lu Ir Ir Ir Lu Ir Lu Ir Ir Ir Lu Ir Lu Ir Ir Ir Lu Ir Lu Ir Ir Ir Lu Ir Lu Ir Ir Ir Lu Ir Lu Ir Ir Ir Lu Ir Lu", "substrate_atoms": 80, "positions_from_the_learned_potential_A": [[-6.93, -2.79, 7.76], [-9.23, -1.49, 6.95], [-9.23, -6.6, 9.37], [-6.93, -4.95, 9.5], [-6.92, -3.26, 11.76], [-9.23, -1.63, 11.76], [-9.23, -0.0, 14.07], [-6.92, -4.9, 14.07], [-6.92, -3.26, 16.38], [-9.23, -1.63, 16.38], [-9.23, -6.53, 18.68], [-6.92, -4.9, 18.68], [-6.92, -3.26, 20.99], [-9.23, -1.63, 20.99], [-9.23, -6.53, 23.3], [-6.92, -4.9, 23.3], [-6.93, -3.4, 25.64], [-9.24, -1.75, 25.45], [-9.06, -7.55, 28.1], [-6.89, -5.32, 27.95], [-2.31, -2.79, 7.76], [-4.62, -1.49, 6.95], [-4.62, -6.6, 9.37], [-2.31, -4.95, 9.5], [-2.31, -3.26, 11.76], [-4.62, -1.63, 11.76], [-4.62, -0.0, 14.07], [-2.31, -4.9, 14.07], [-2.31, -3.26, 16.38], [-4.62, -1.63, 16.38], [-4.62, -6.53, 18.68], [-2.31, -4.9, 18.68], [-2.31, -3.26, 20.99], [-4.62, -1.63, 20.99], [-4.62, -6.53, 23.3], [-2.31, -4.9, 23.3], [-2.47, -3.17, 25.52], [-4.76, -1.57, 25.75], [-4.64, -7.13, 28.16], [-2.07, -3.78, 28.34], [-6.93, -9.32, 7.76], [-9.23, -8.01, 6.95], [-4.62, -0.07, 9.37], [-6.93, -11.48, 9.5], [-6.92, -9.79, 11.76], [-9.23, -8.16, 11.76], [-9.23, -6.53, 14.07], [-6.92, -11.42, 14.07], [-6.92, -9.79, 16.38], [-9.23, -8.16, 16.38], [-4.62, 0.0, 18.68], [-6.92, -11.42, 18.68], [-6.92, -9.79, 20.99], [-9.23, -8.16, 20.99], [-4.62, 0.0, 23.3], [-6.92, -11.42, 23.3], [-6.83, -10.03, 25.71], [-9.05, -8.28, 25.46], [-4.9, -0.97, 28.54], [-6.62, -11.35, 28.28], [-11.54, -9.32, 7.76], [-4.62, -8.01, 6.95], [-9.23, -0.07, 9.37], [-11.54, -11.48, 9.5], [-11.54, -9.79, 11.76], [-4.62, -8.16, 11.76], [-4.62, -6.53, 14.07], [-11.54, -11.42, 14.07], [-11.54, -9.79, 16.38], [-4.62, -8.16, 16.38], [0.0, 0.0, 18.68], [-11.54, -11.42, 18.68], [-11.54, -9.79, 20.99], [-4.62, -8.16, 20.99], [0.0, 0.0, 23.3], [-11.54, -11.42, 23.3], [-11.53, -9.58, 25.37], [-4.69, -8.17, 25.56], [-8.54, -0.95, 27.94], [-11.4, -9.4, 28.37], [-13.54, -12.74, 41.05], [-4.3, -10.09, 41.05], [-6.66, -11.42, 41.04], [-6.63, -8.81, 39.82], [-5.11, -11.41, 38.97], [-3.57, -8.8, 38.52], [-5.9, -10.1, 36.88], [-5.89, -7.5, 36.88], [-12.8, -11.41, 36.88], [-3.59, -8.8, 35.28], [-6.7, -8.82, 34.69], [-5.15, -11.4, 34.27], [-7.48, -7.47, 32.59], [-7.45, -10.11, 32.46], [-5.13, -8.8, 32.59], [-5.05, -11.44, 31.08], [-3.76, -8.56, 30.3], [-6.66, -8.82, 30.1], [-4.31, -2.3, 41.05], [-8.92, -12.7, 41.05], [-6.66, -0.98, 41.04], [-11.25, -11.42, 39.82], [-5.11, -0.96, 38.97], [-8.18, -11.41, 38.52], [-10.51, -12.71, 36.88], [-10.5, -10.11, 36.88], [-3.57, -0.96, 36.88], [-8.21, -11.41, 35.28], [-11.29, -11.32, 34.71], [-5.14, -0.96, 34.42], [-12.09, -10.12, 32.44], [-12.08, -12.74, 32.71], [-9.73, -11.38, 32.62], [-5.04, -0.99, 31.44], [-8.33, -11.67, 30.31], [-11.18, -11.7, 30.1], [-4.31, -7.52, 41.05], [-4.3, -4.87, 41.05], [-6.66, -6.2, 41.04], [-6.63, -3.58, 39.82], [-5.11, -6.19, 38.97], [-3.57, -3.58, 38.52], [-5.9, -4.87, 36.88], [-5.89, -2.28, 36.88], [-3.57, -6.19, 36.88], [-3.59, -3.58, 35.28], [-6.69, -3.65, 34.73], [-5.14, -6.21, 34.29], [-7.47, -2.26, 32.7], [-7.46, -4.87, 32.5], [-5.11, -3.59, 32.67], [-5.18, -6.12, 31.15], [-3.75, -3.38, 30.35], [-6.59, -3.35, 30.08], [-8.93, -4.91, 41.05], [-8.92, -2.26, 41.05], [-2.05, -3.59, 41.04], [-2.02, -0.97, 39.82], [-9.72, -3.58, 38.97], [-8.18, -0.97, 38.52], [-1.28, -2.26, 36.88], [-5.89, -12.72, 36.88], [-8.18, -3.57, 36.88], [-8.21, -0.96, 35.28], [-2.04, -0.96, 34.72], [-9.76, -3.59, 34.27], [-7.4, -12.68, 32.64], [-2.77, -2.32, 32.63], [-0.51, -0.96, 32.51], [-9.67, -3.58, 31.09], [-8.1, -0.98, 30.43], [-2.05, -0.99, 30.02], [-8.93, -10.13, 41.05], [-8.92, -7.48, 41.05], [-11.28, -8.81, 41.04], [-11.25, -6.2, 39.82], [-9.72, -8.8, 38.97], [-8.18, -6.19, 38.52], [-10.51, -7.48, 36.88], [-10.5, -4.89, 36.88], [-8.18, -8.8, 36.88], [-8.21, -6.19, 35.28], [-11.26, -6.16, 34.69], [-9.76, -8.78, 34.26], [-2.84, -4.89, 32.49], [-2.83, -7.54, 32.64], [-9.74, -6.19, 32.49], [-9.77, -8.87, 31.08], [-8.19, -6.28, 30.25], [-11.32, -6.2, 30.1]], "relaxed_positions_A": [[-6.93, -2.79, 7.76], [-9.23, -1.49, 6.95], [-9.23, -6.6, 9.37], [-6.93, -4.95, 9.5], [-6.92, -3.26, 11.76], [-9.23, -1.63, 11.76], [-9.23, 0.0, 14.07], [-6.92, -4.9, 14.07], [-6.92, -3.26, 16.38], [-9.23, -1.63, 16.38], [-9.23, -6.53, 18.68], [-6.92, -4.9, 18.68], [-6.92, -3.26, 20.99], [-9.23, -1.63, 20.99], [-9.23, -6.53, 23.3], [-6.92, -4.9, 23.3], [-6.9, -3.42, 25.71], [-9.21, -1.76, 25.43], [-9.1, -7.56, 28.12], [-6.91, -5.32, 27.94], [-2.31, -2.79, 7.76], [-4.62, -1.49, 6.95], [-4.62, -6.6, 9.37], [-2.31, -4.95, 9.5], [-2.31, -3.26, 11.76], [-4.62, -1.63, 11.76], [-4.62, 0.0, 14.07], [-2.31, -4.9, 14.07], [-2.31, -3.26, 16.38], [-4.62, -1.63, 16.38], [-4.62, -6.53, 18.68], [-2.31, -4.9, 18.68], [-2.31, -3.26, 20.99], [-4.62, -1.63, 20.99], [-4.62, -6.53, 23.3], [-2.31, -4.9, 23.3], [-2.46, -3.16, 25.56], [-4.75, -1.54, 25.74], [-4.61, -7.13, 28.17], [-2.08, -3.87, 28.34], [-6.93, -9.32, 7.76], [-9.23, -8.01, 6.95], [-4.62, -0.07, 9.37], [-6.93, -11.48, 9.5], [-6.92, -9.79, 11.76], [-9.23, -8.16, 11.76], [-9.23, -6.53, 14.07], [-6.92, -11.42, 14.07], [-6.92, -9.79, 16.38], [-9.23, -8.16, 16.38], [-4.62, 0.0, 18.68], [-6.92, -11.42, 18.68], [-6.92, -9.79, 20.99], [-9.23, -8.16, 20.99], [-4.62, 0.0, 23.3], [-6.92, -11.42, 23.3], [-6.82, -10.01, 25.74], [-9.06, -8.27, 25.44], [-4.88, -1.0, 28.57], [-6.61, -11.33, 28.3], [-11.54, -9.32, 7.76], [-4.62, -8.01, 6.95], [-9.23, -0.07, 9.37], [-11.54, -11.48, 9.5], [-11.54, -9.79, 11.76], [-4.62, -8.16, 11.76], [-4.62, -6.53, 14.07], [-11.54, -11.42, 14.07], [-11.54, -9.79, 16.38], [-4.62, -8.16, 16.38], [0.0, 0.0, 18.68], [-11.54, -11.42, 18.68], [-11.54, -9.79, 20.99], [-4.62, -8.16, 20.99], [0.0, 0.0, 23.3], [-11.54, -11.42, 23.3], [-11.53, -9.59, 25.42], [-4.68, -8.15, 25.54], [-8.55, -0.91, 27.95], [-11.42, -9.53, 28.35], [-13.56, -12.75, 41.05], [-4.32, -10.11, 41.04], [-6.69, -11.44, 41.04], [-6.65, -8.82, 39.82], [-5.13, -11.42, 38.96], [-3.59, -8.82, 38.52], [-5.92, -10.11, 36.88], [-5.91, -7.51, 36.88], [-12.82, -11.42, 36.88], [-3.61, -8.81, 35.28], [-6.71, -8.84, 34.67], [-5.17, -11.41, 34.29], [-7.47, -7.49, 32.59], [-7.46, -10.13, 32.44], [-5.12, -8.82, 32.58], [-5.08, -11.44, 31.12], [-3.74, -8.57, 30.31], [-6.68, -8.82, 30.11], [-4.33, -2.31, 41.05], [-8.94, -12.72, 41.04], [-6.69, -0.99, 41.04], [-11.27, -11.43, 39.82], [-5.13, -0.98, 38.96], [-8.2, -11.43, 38.52], [-10.53, -12.72, 36.88], [-10.52, -10.12, 36.88], [-3.59, -0.98, 36.88], [-8.23, -11.42, 35.28], [-11.31, -11.33, 34.69], [-5.17, -0.98, 34.44], [-12.07, -10.13, 32.4], [-12.1, -12.75, 32.7], [-9.73, -11.39, 32.62], [-5.07, -1.01, 31.45], [-8.35, -11.7, 30.32], [-11.19, -11.75, 30.12], [-4.33, -7.53, 41.05], [-4.32, -4.89, 41.04], [-6.69, -6.21, 41.04], [-6.65, -3.6, 39.82], [-5.13, -6.2, 38.96], [-3.59, -3.59, 38.52], [-5.92, -4.89, 36.88], [-5.91, -2.29, 36.88], [-3.59, -6.2, 36.88], [-3.61, -3.59, 35.28], [-6.7, -3.67, 34.7], [-5.16, -6.22, 34.32], [-7.48, -2.28, 32.69], [-7.46, -4.89, 32.46], [-5.12, -3.64, 32.66], [-5.17, -6.15, 31.15], [-3.75, -3.36, 30.35], [-6.6, -3.37, 30.1], [-8.95, -4.92, 41.05], [-8.94, -2.27, 41.04], [-2.07, -3.6, 41.04], [-2.04, -0.99, 39.82], [-9.74, -3.59, 38.96], [-8.2, -0.98, 38.52], [-1.3, -2.28, 36.88], [-5.91, -12.73, 36.88], [-8.2, -3.59, 36.88], [-8.23, -0.98, 35.28], [-2.08, -0.98, 34.7], [-9.78, -3.6, 34.3], [-7.42, -12.7, 32.62], [-2.81, -2.33, 32.62], [-0.52, -0.99, 32.56], [-9.69, -3.59, 31.11], [-8.14, -1.0, 30.46], [-2.09, -1.01, 30.08], [-8.95, -10.14, 41.05], [-8.94, -7.5, 41.04], [-11.3, -8.82, 41.04], [-11.27, -6.21, 39.82], [-9.74, -8.81, 38.96], [-8.2, -6.2, 38.52], [-10.53, -7.5, 36.88], [-10.52, -4.9, 36.88], [-8.2, -8.81, 36.88], [-8.23, -6.2, 35.28], [-11.28, -6.16, 34.67], [-9.78, -8.8, 34.28], [-2.84, -4.9, 32.46], [-2.86, -7.54, 32.63], [-9.73, -6.24, 32.54], [-9.78, -8.89, 31.08], [-8.23, -6.3, 30.29], [-11.31, -6.23, 30.14]], "largest_force_eV_per_A": 0.048}, "notes_on_the_results": {"warnings": ["The Fermi level has reached r²SCAN's own conduction band, whose carriers hold it back, so the barriers are less sure. The edges are read just behind the relaxed atoms.", "A negative barrier's size isn't reliable, since the edges were corrected after the charge had settled, and the k-mesh misses the band's extremum. It means that there is little or no barrier, and that the other is about the gap.", "The joined cell has rearranged, moving an atom of Te in CdTe by 2.0 Å, and another search could end elsewhere.", "The crystals have begun to react or mix, and the values include that. These atoms have lost at least half of their shortest bonds to their own crystal, and are bonded to the other: 2 Te of CdTe (from Cd to Ir), 1 Cd of CdTe (from Te to Lu) and 1 Cd of CdTe (from Te to Ir)."]}, "run_times": ["structure search with the learned potential PET-MAD and D3 (170 atoms): 532 s on 16 vCPUs (AMD EPYC).", "r²SCAN+rVV10 potentials and edges of a bulk crystal in our DFT code (2 atoms): 4 s on 16 vCPUs (AMD EPYC).", "HSE06 band edges of a bulk crystal in our DFT code (2 atoms): 9 s on 16 vCPUs (AMD EPYC).", "r²SCAN+rVV10 relaxation of a slab in our DFT code, 8 runs (90 to 170 atoms): 446 to 10,833 s each on 16 vCPUs (AMD EPYC).", "r²SCAN+rVV10 single point of a slab in our DFT code, 3 runs (170 atoms): 5,892 to 7,325 s each on 60 vCPUs (AMD EPYC, Intel Xeon).", "r²SCAN+rVV10 relaxation of a slab in our DFT code (80 atoms): 41 s on 16 vCPUs (AMD EPYC).", "r²SCAN+rVV10 single point of a slab in our DFT code (80 atoms): 133 s on 16 vCPUs (AMD EPYC).", "r²SCAN+rVV10 single point of a slab in our DFT code, 3 runs (90 atoms): 510 to 925 s each on 16 vCPUs (AMD EPYC)."]}